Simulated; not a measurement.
{"formula": "Cs2KLuSb2", "space_group": "Ibam", "property": "band gap", "method": {"name": "HSE06, without phonons or spin–orbit coupling, but for the values that name the coupling", "program": "dft", "known_error": "In our tests on 150 semiconductors to which it gave 1 to 4 eV, HSE06 missed the measured gap by 0.3 eV on average, and was up to about 1 eV too narrow in ionic ones."}, "notes": ["The change that spin–orbit coupling makes to the gap is from HSE06 made self-consistent with it.", "Coordinates of k are in the reciprocal axes of the conventional cell."], "structure": {"cell": {"a": 8.024, "b": 17.225, "c": 7.553}, "sites": [["Cs", "8j", 0.2283, 0.1795, 0], ["K", "4a", 0, 0, 0.25], ["Lu", "4b", 0.5, 0, 0.25], ["Sb", "8j", 0.2002, 0.4034, 0]], "relaxed_in": "r²SCAN+rVV10", "starting_structure": "a guess, made by putting other elements into another crystal's structure, and relaxing or resizing it with learned potentials"}, "values": {"band_gap_eV": 1.92, "gap_type": "direct", "valence_top_at": "Γ", "conduction_bottom_at": "Γ", "least_direct_gap_eV": 1.92, "band_gap_with_spin_orbit_eV": 1.88, "least_direct_gap_with_spin_orbit_eV": 1.88}, "ground_state": {"method": "r²SCAN+rVV10", "program": "dft", "energy_above_hull_meV_per_atom": 0, "band_gap_eV": 1.67, "band_gap_with_spin_orbit_eV": 1.63, "magnetic_order": "none"}, "notes_on_the_results": {"notes": ["The valence bands are as high at a point near k = (0, 0.5, 0), to within 0.01 eV."]}, "run_times": {"this_property": ["HSE06 single point with band energies, 2 runs (12 atoms): 17 s (9 k-points, bands at 1 k-point) and 59 s (16 k-points, bands at 6 k-points) on 16 vCPUs (Intel Xeon).", "HSE06+SOC single point with band energies (12 atoms, 9 k-points, bands at 1 k-point): 46 s on 32 vCPUs (Intel Xeon).", "Together these used 45 vCPU-minutes."]}}